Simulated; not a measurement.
{"series": "Local modes of B_Be–H_i in wurtzite BeO, by charge", "what_changes": "the charge", "about": "These values are gathered from the members' own records, and the series may have further members that aren't given here. A pair of members is compared in the methods that have both. The methods disagree on it if two put it in opposite orders, each by more than any stated margin, and it's otherwise too close to tell if one is within that margin. Signs are counted likewise. A percentage is null where the mean size is within the margin. Agreement between methods doesn't show that they're right.", "quantities": [{"quantity": "the harmonic wavenumber of the highest local vibrational mode of the defect's light atoms and their neighbours, in cm⁻¹", "methods_and_checks": ["Plane-wave PAW DFT in VASP, by finite displacements, in cells of 64 to 224 sites. Each method relaxes the defect itself, on one fixed lattice. A mode counts as local only outside the host's phonon bands, so a defect with none may still vibrate faster than one whose mode lies in a gap between them. Another method's value is for the mode that is highest in r²SCAN, though it may not be that method's own highest. It's r²SCAN's value times their ratio, which may be from a smaller cell or fewer k-points. A small v is a vacancy. For modes of H, r²SCAN passed a check against 43 measured lines, mostly stretches, in Si, Ge, III–V and II–VI compounds and oxides. Taking the anharmonic fundamental where one is given, it was 3.3% off on average and 12% at worst, and its changes between defects in one host were 15% off, with the right sign in all 61 that were over 3%. Ten of those stretches have only a harmonic value, which was 5% too high on average. With the same anharmonic shifts, HSE06 was about 4% off (mostly too high), PBEsol 6% (mostly too low) and RPBE 3%."], "members": [{"member": "-4", "note": "In r²SCAN it lies 165% above the host's phonon bands. The light atom with the largest share is H (93%), which is nearest to B at 1.16 Å. Its form may be metastable in r²SCAN.", "r²SCAN": 2886.0, "HSE06": 2878.0, "PBEsol": 2770.0, "RPBE": 2834.0}, {"member": "-2", "note": "In r²SCAN it lies 177% above the host's phonon bands. The light atom with the largest share is H (92%), which is nearest to B at 1.14 Å.", "r²SCAN": 3018.0, "HSE06": 3003.0, "PBEsol": 2848.0, "RPBE": 2939.0}, {"member": "0", "note": "In r²SCAN it lies 176% above the host's phonon bands. The light atom with the largest share is H (94%), which is nearest to B at 1.14 Å and Be at 1.60 Å.", "r²SCAN": 3007.0, "HSE06": 2996.0, "PBEsol": 2861.0, "RPBE": 2914.0}], "agreement": {"margin": 10.0, "all methods": {"on_each_member's_sign": {"agree": 3, "disagree": 0}, "on_each_pair's_order": {"agree": 2, "disagree": 1}}, "HSE06 against r²SCAN": {"on_each_member's_sign": {"agree": 3, "disagree": 0}, "on_each_pair's_order": {"agree": 2, "disagree": 0, "too_close_to_tell": 1}, "mean_difference": -11.3, "mean_absolute_difference_as_percent_of_the_mean_size": 0.4, "mean_absolute_difference_in_changes_between_members_as_percent_of_their_mean_size": 5.3}, "PBEsol against r²SCAN": {"on_each_member's_sign": {"agree": 3, "disagree": 0}, "on_each_pair's_order": {"agree": 2, "disagree": 1}, "mean_difference": -144.0, "mean_absolute_difference_as_percent_of_the_mean_size": 4.8, "mean_absolute_difference_in_changes_between_members_as_percent_of_their_mean_size": 40.9}, "RPBE against r²SCAN": {"on_each_member's_sign": {"agree": 3, "disagree": 0}, "on_each_pair's_order": {"agree": 3, "disagree": 0}, "mean_difference": -74.7, "mean_absolute_difference_as_percent_of_the_mean_size": 2.5, "mean_absolute_difference_in_changes_between_members_as_percent_of_their_mean_size": 31.1}}}]}